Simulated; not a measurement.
{"formula": "FrAlP2S7", "space_group": "C2", "property": "band gap", "method": {"name": "HSE06, without phonons or spin–orbit coupling, but for the values that name the coupling", "program": "dft", "known_error": "In our tests on 150 semiconductors to which it gave 1 to 4 eV, HSE06 missed the measured gap by 0.3 eV on average, and was up to about 1 eV too narrow in ionic ones."}, "notes": ["HSE06's band edges were sought on its k-mesh, at points where the ground state's bands lie at or near their edges, and where its own levels pointed to a narrower gap. So a place that symmetry doesn't fix is usually taken from those bands, and is only rough.", "The change that spin–orbit coupling makes to the gap is from HSE06 made self-consistent with it.", "Coordinates of k are in the reciprocal axes of the conventional cell.", "The remaining notes are on the crystal's structure and ground state.", "Nearly all the compounds of Fr from which the hull is built are copies of like elements' compounds, so a missing competing phase is likelier than usual."], "structure": {"cell": {"a": 8.601, "b": 9.525, "c": 6.883, "beta": 97.34}, "sites": [["Fr", "2a", 0, 0, 0], ["Al", "2b", 0, 0.5861, 0.5], ["P", "4c", 0.2001, 0.2359, 0.5721], ["S", "2b", 0, 0.1024, 0.5], ["S", "4c", 0.1377, 0.4093, 0.7118], ["S", "4c", 0.1591, 0.6132, 0.2391], ["S", "4c", 0.1845, 0.758, 0.6637]], "relaxed_in": "r²SCAN+rVV10", "starting_structure": "a guess, made by putting other elements into a known structure and scaling its cell"}, "values": {"band_gap_eV": 3.69, "gap_type": "indirect", "valence_top_at": "Γ", "conduction_bottom_at": "near k = (0.22, 0.57, −0.23)", "least_direct_gap_eV": 3.73, "least_direct_gap_at": "Γ", "band_gap_with_spin_orbit_eV": 3.68, "least_direct_gap_with_spin_orbit_eV": 3.72}, "ground_state": {"method": "r²SCAN+rVV10", "program": "dft", "energy_above_hull_meV_per_atom": 0, "band_gap_eV": 2.94, "band_gap_with_spin_orbit_eV": 2.93, "magnetic_order": "none"}, "run_times": {"this_property": ["HSE06 single point with band energies, 2 runs (11 atoms): 9 s (18 k-points, bands at 1 k-point) and 31 s (42 k-points, bands at 5 k-points) on 16 vCPUs (Intel Xeon).", "HSE06+SOC single point with band energies (11 atoms, 18 k-points, bands at 1 k-point): 4.1 min on 32 vCPUs (Intel Xeon).", "Together these used 2.4 vCPU-hours."]}}